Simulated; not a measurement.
{"series": "Pairs of a vacancy of O with a defect on a site of Ga in crystalline InGaZnO4 with Ga and Zn ordered, at the charge -1", "what_changes": "the partner", "about": "These values are gathered from the members' own records, and the series may have further members that aren't given here. A pair of members is compared in the methods that have both. The methods disagree on it if two put it in opposite orders, each by more than any stated margin, and it's otherwise too close to tell if one is within that margin. Signs are counted likewise. A percentage is null where the mean size is within the margin. Agreement between methods doesn't show that they're right.", "quantities": [{"quantity": "the relaxation volume with the Fermi level tied to the valence band's edge, in Å³", "methods_and_checks": ["Plane-wave PAW DFT, from supercells' stresses, with each method on its own lattice. Against measurements, and as a share of their mean size, HSE06 missed the volumes of 12 dopants in Si, Ge, GaAs and diamond by 20% on average, the pressure shifts of 16 levels in Si, Ge, GaAs and InP by 19%, and the traceless dipoles of 6 defects in Si and diamond by 26%, with every clear sign right. Most of those levels' shifts are largely the band's own. No other host was checked, and so no oxide or nitride."], "members": [{"member": "Zn on a site of Ga", "HSE06": -2.9, "DD-r²SCAN": -3.3, "r²SCAN": -4.4}, {"member": "a vacancy of Ga", "HSE06": 3.8, "DD-r²SCAN": 3.1, "r²SCAN": 2.3, "HSEsol": 3.0}], "agreement": {"margin": 0.7, "all methods": {"on_each_member's_sign": {"agree": 2, "disagree": 0}, "on_each_pair's_order": {"agree": 1, "disagree": 0}}, "DD-r²SCAN against HSE06": {"on_each_member's_sign": {"agree": 2, "disagree": 0}, "on_each_pair's_order": {"agree": 1, "disagree": 0}, "mean_difference": -0.55, "mean_absolute_difference_as_percent_of_the_mean_size": 16.4, "mean_absolute_difference_in_changes_between_members_as_percent_of_their_mean_size": 4.5}, "r²SCAN against HSE06": {"on_each_member's_sign": {"agree": 2, "disagree": 0}, "on_each_pair's_order": {"agree": 1, "disagree": 0}, "mean_difference": -1.5, "mean_absolute_difference_as_percent_of_the_mean_size": 44.8, "mean_absolute_difference_in_changes_between_members_as_percent_of_their_mean_size": 0.0}}}]}